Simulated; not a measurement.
{"series": "Ordered monolayers: R–OH → RO* + ½ H₂; bare TiN(100); 3.74 molecules per nm²", "what_changes": "the tail", "about": "These values are gathered from the members' own records, and the series may have further members that aren't given here. A pair of members is compared in the methods that have both. The methods disagree on it if two put it in opposite orders, each by more than any stated margin, and it's otherwise too close to tell if one is within that margin. Signs are counted likewise. A percentage is null where the mean size is within the margin. Agreement between methods doesn't show that they're right.", "quantities": [{"quantity": "the energy of the equation, per molecule, in eV", "methods_and_checks": ["Plane-wave PAW DFT in VASP 6.6.1, at 0 K with no vibrations. rev-vdW-DF2 relaxed the structures, and r²SCAN+rVV10, optB88-vdW and BEEF-vdW are single points on those. These calculations missed our marks against measured monolayers, as their changes of work function are off by 69 to 87%, mostly too negative, and their energies are unchecked. A second, harder search of 55 random layers found a packing over 0.1 eV lower for 3 of them, by up to 0.3 eV (16%). It moved their changes of work function, which depend strongly on the packing, by about 0.14 eV (12%) on average, and by up to 1.6 eV."], "members": [{"member": "R = butyl", "rev-vdW-DF2": -1.57, "r²SCAN+rVV10": -1.78, "optB88-vdW": -1.84, "BEEF-vdW": -1.32}, {"member": "R = phenyl", "rev-vdW-DF2": -1.66, "r²SCAN+rVV10": -1.9, "optB88-vdW": -1.93, "BEEF-vdW": -1.41}, {"member": "R = octyl", "rev-vdW-DF2": -1.89, "r²SCAN+rVV10": -2.1, "optB88-vdW": -2.3, "BEEF-vdW": -1.63}, {"member": "R = 1H,1H,2H,2H-perfluorodecyl", "rev-vdW-DF2": -1.89, "r²SCAN+rVV10": -2.28, "optB88-vdW": -2.55, "BEEF-vdW": -2.05}, {"member": "R = dodecyl", "rev-vdW-DF2": -2.23, "r²SCAN+rVV10": -2.45, "optB88-vdW": -2.77, "BEEF-vdW": -1.9}, {"member": "R = octadecyl", "rev-vdW-DF2": -2.74, "r²SCAN+rVV10": -2.95, "optB88-vdW": -3.49, "BEEF-vdW": -2.38}], "agreement": {"margin": 0.1, "all methods": {"on_each_member's_sign": {"agree": 6, "disagree": 0}, "on_each_pair's_order": {"agree": 12, "disagree": 1, "too_close_to_tell": 2}}, "r²SCAN+rVV10 against rev-vdW-DF2": {"on_each_member's_sign": {"agree": 6, "disagree": 0}, "on_each_pair's_order": {"agree": 13, "disagree": 0, "too_close_to_tell": 2}, "mean_difference": -0.247, "mean_absolute_difference_as_percent_of_the_mean_size": 12.4, "mean_absolute_difference_in_changes_between_members_as_percent_of_their_mean_size": 13.2}, "optB88-vdW against rev-vdW-DF2": {"on_each_member's_sign": {"agree": 6, "disagree": 0}, "on_each_pair's_order": {"agree": 13, "disagree": 0, "too_close_to_tell": 2}, "mean_difference": -0.483, "mean_absolute_difference_as_percent_of_the_mean_size": 24.2, "mean_absolute_difference_in_changes_between_members_as_percent_of_their_mean_size": 48.9}, "BEEF-vdW against rev-vdW-DF2": {"on_each_member's_sign": {"agree": 6, "disagree": 0}, "on_each_pair's_order": {"agree": 12, "disagree": 1, "too_close_to_tell": 2}, "mean_difference": 0.215, "mean_absolute_difference_as_percent_of_the_mean_size": 13.4, "mean_absolute_difference_in_changes_between_members_as_percent_of_their_mean_size": 37.7}}}, {"quantity": "the change of work function, in eV", "methods_and_checks": ["Plane-wave PAW DFT in VASP 6.6.1, at 0 K with no vibrations. rev-vdW-DF2 relaxed the structures, and r²SCAN+rVV10, optB88-vdW and BEEF-vdW are single points on those. These calculations missed our marks against measured monolayers, as their changes of work function are off by 69 to 87%, mostly too negative, and their energies are unchecked. A second, harder search of 55 random layers found a packing over 0.1 eV lower for 3 of them, by up to 0.3 eV (16%). It moved their changes of work function, which depend strongly on the packing, by about 0.14 eV (12%) on average, and by up to 1.6 eV."], "members": [{"member": "R = butyl", "rev-vdW-DF2": 0.01, "r²SCAN+rVV10": 0.18, "optB88-vdW": 0.05, "BEEF-vdW": 0.14}, {"member": "R = phenyl", "rev-vdW-DF2": 0.89, "r²SCAN+rVV10": 1.11, "optB88-vdW": 0.93, "BEEF-vdW": 1.03}, {"member": "R = octyl", "rev-vdW-DF2": 0.01, "r²SCAN+rVV10": 0.19, "optB88-vdW": 0.05, "BEEF-vdW": 0.14}, {"member": "R = 1H,1H,2H,2H-perfluorodecyl", "rev-vdW-DF2": 1.91, "r²SCAN+rVV10": 2.11, "optB88-vdW": 1.96, "BEEF-vdW": 2.07}, {"member": "R = dodecyl", "rev-vdW-DF2": -0.01, "r²SCAN+rVV10": 0.16, "optB88-vdW": 0.03, "BEEF-vdW": 0.11}, {"member": "R = octadecyl", "rev-vdW-DF2": -0.01, "r²SCAN+rVV10": 0.16, "optB88-vdW": 0.02, "BEEF-vdW": 0.11}], "agreement": {"margin": 0.3, "all methods": {"on_each_member's_sign": {"agree": 2, "disagree": 0, "too_close_to_tell": 4}, "on_each_pair's_order": {"agree": 9, "disagree": 0, "too_close_to_tell": 6}}, "r²SCAN+rVV10 against rev-vdW-DF2": {"on_each_member's_sign": {"agree": 2, "disagree": 0, "too_close_to_tell": 4}, "on_each_pair's_order": {"agree": 9, "disagree": 0, "too_close_to_tell": 6}, "mean_difference": 0.185, "mean_absolute_difference_as_percent_of_the_mean_size": 39.1, "mean_absolute_difference_in_changes_between_members_as_percent_of_their_mean_size": 2.8}, "optB88-vdW against rev-vdW-DF2": {"on_each_member's_sign": {"agree": 2, "disagree": 0, "too_close_to_tell": 4}, "on_each_pair's_order": {"agree": 9, "disagree": 0, "too_close_to_tell": 6}, "mean_difference": 0.04, "mean_absolute_difference_as_percent_of_the_mean_size": 8.5, "mean_absolute_difference_in_changes_between_members_as_percent_of_their_mean_size": 0.8}, "BEEF-vdW against rev-vdW-DF2": {"on_each_member's_sign": {"agree": 2, "disagree": 0, "too_close_to_tell": 4}, "on_each_pair's_order": {"agree": 9, "disagree": 0, "too_close_to_tell": 6}, "mean_difference": 0.133, "mean_absolute_difference_as_percent_of_the_mean_size": 28.2, "mean_absolute_difference_in_changes_between_members_as_percent_of_their_mean_size": 2.1}}}]}